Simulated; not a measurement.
{"formula": "Nb10Ge6N", "space_group": "P-31m", "property": "orbital make-up of the electronic states", "method": {"name": "r²SCAN, with Löwdin's projections of the states", "program": "our DFT code", "known_error": "In our tests on 61 crystals, our DFT code and VASP agreed within 0.05 eV on a centre and 1 point on a share nine times in ten, but another choice of orbitals often changes a share by 10 to 60% of itself, and typically moves a centre by 0.1 eV, or by 0.3 for an early metal's d and 0.7 for a metal's p."}, "notes": ["Our DFT code projects the states on free atoms' orbitals, made orthogonal by Löwdin's method, and our own script averages over energy, so counts and shares are approximate.", "A shell's centre is the mean energy of the middle 80% of its filled states, over all its element's atoms, and its marks are the means around their 10% and 90% points. Its count includes its share of the bonds, so a formally empty shell has one too.", "What a shell has below the lowest energy that is counted, as in the 2s bands of N, O and F, is left out, so its count can be short.", "Energies are from the Fermi level, and states are counted down to −12 eV, or −17 for Ge 4s. A shell may have gaps between its marks, so its centre is a mean and needn't be a level. Weight in a distant band can pull a mark far out, and the centre too.", "Densities of states are of both spins, and are converged to about 5%, except beside narrow peaks and in dips. Those at the Fermi level are averaged over about 0.1 eV, so beside a steep edge they take in its tail.", "The rest of the states lies in shells that aren't named, such as most elements' outer s, or in no orbital, as between the atoms. Most metals' empty p shells aren't projected on, so their neighbours' counts and shares take in part of that weight."], "values": {"filled_shells": {"Nb 4d": {"electrons_per_atom": 4.2, "centre_eV": -2.87, "lower_mark_eV": -6.7, "upper_mark_eV": -0.7}, "Ge 4s": {"electrons_per_atom": 1.2, "centre_eV": -9.9, "lower_mark_eV": -11.1, "upper_mark_eV": -6.5}, "Ge 4p": {"electrons_per_atom": 2.8, "centre_eV": -3.92, "lower_mark_eV": -6.2, "upper_mark_eV": -2.1}, "N 2p": {"electrons_per_atom": 4.0, "centre_eV": -6.06, "lower_mark_eV": -6.7, "upper_mark_eV": -4.1}}, "states_at_the_fermi_level_per_eV_per_atom": 0.59, "mean_states_per_eV_per_atom_in_ranges_from_the_fermi_level": {"−1.5 to 0 eV": 0.42, "−0.3 to 0 eV": 0.5, "0 to 0.3 eV": 0.53, "0 to 1.5 eV": 0.73}, "shares_at_the_fermi_level_percent": {"Nb 4d": 87, "Ge 4p": 7, "Ge 4s": 1, "N 2p": 1, "the rest": 5}, "states_at_the_fermi_level_per_eV_per_atom_of_its_element": {"Nb 4d": 0.87, "Ge 4s": 0.014, "Ge 4p": 0.12, "N 2p": 0.08}}, "structure": {"cell": {"a": 7.668, "c": 5.297}, "sites": [["Nb", "2c", "1/3", "2/3", 0], ["Nb", "2d", "1/3", "2/3", 0.5], ["Nb", "6k", 0.2379, 0, 0.2402], ["Ge", "6k", 0.3992, 0, 0.743], ["N", "1a", 0, 0, 0]], "relaxed_in": "r²SCAN", "starting_structure": "a guess, made by putting other elements into another crystal's structure, and relaxing or resizing it with learned potentials"}, "ground_state": {"method": "r²SCAN", "program": "our DFT code", "energy_above_hull_meV_per_atom": 0, "magnetic_order": "none"}, "notes_on_the_results": {"notes": ["Within 1.5 eV of the Fermi level the density of states, per eV and atom and averaged over about 0.1 eV, is highest (0.91) at +0.80 eV. Within 1.5 eV of the Fermi level it is lowest (0.27) at −0.40 eV."]}, "run_times": {"this_property": ["Our DFT code, r²SCAN single point with density of states (17 atoms, 252 k-points, 1,300-point k-mesh for the density of states): 30 s on 16 vCPUs (AMD EPYC)."]}}